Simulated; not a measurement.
{"property": "ideal tensile strength", "host": "RuAl2", "host_structure": "C54", "load": "tension along [1 0 0]", "series": ["Ideal strengths of C54 RuAl2", "The ideal strength of C54 crystals in tension along [1 0 0]"], "definition": "The crystal is stretched along [1 0 0], which is z, with its atoms and the other five stresses relaxed. The x axis is along [0 1 0]. The ideal strength is the first peak of the true stress against the engineering strain, along a path that keeps the cell's periodicity and the symmetry that the load leaves. It is an upper bound for a crystal with no defects, and real ones usually fail far below it.", "method": "r²SCAN, PBEsol and RPBE each relaxed the crystal and followed its own path, in VASP 6.6.1 (a patched build), in a cell of 6 atoms with 1,296 k-points and Gaussian smearing of 0.1 eV. All values are from plane waves to 600 eV and the PAW datasets Ru_sv_GW and Al. Stresses were corrected for the basis's Pulay stress. An optimiser of ours relaxed whatever the load's symmetry leaves free, until what was left should change the stress by about 1% or 0.02 GPa, though a point, even the peak, can be some 6% high where the crystal is about to give way. The highest point was then nudged, within that symmetry, and relaxed again more tightly. A fall of under 2% or 0.03 GPa isn't counted as a peak. The peak is the highest calculated point, so its strain can be off by half a step, and its stress can be about 2% low. HSE06 is a single point at r²SCAN's peak, on 32 k-points. Its stress is the slope of its energy along that path, with r²SCAN's change to the finer mesh added, so it only estimates its own peak. The runs had no spin, and at the highest stress a start from parallel moments found no lower state. r²SCAN's path was tested near its highest stress, and further back if it was unstable there. The test took the phonons by finite displacements (Phonopy), at the 6 wavevectors of a supercell of 36 atoms with 64 k-points, and long waves in every direction from the elastic constants under that stress. It misses instabilities at other wavevectors, and any that has healed by that strain. Wavevectors are in the conventional cell's reciprocal vectors. Gaps are those on the k-mesh. There is no spin–orbit coupling, zero-point motion or temperature.", "known_errors": "On the cases calculated so far, the main method missed its check against published measurements, most of them taken from abstracts or at second hand: the limit in tension should be at least the strength of the best whiskers, nanowires and sheets, and was 2.4 times that at the median of 31 axes. But it was over 10% below in 5, mostly fcc metals along [1 1 0], whose measurements are themselves doubtful. Over all, the order was right in 84% of the pairs whose measurements differ by over 30%. In a sample of cases, a finer k-mesh with less smearing moved most peaks by under 1%, but several metals' by up to 7%. Where a curve pauses, the mesh can also decide whether that pause counts as the first peak, and so change the value severalfold. Single points in a second code, our DFT code, on the same structures gave most peak stresses within 2%, and all over 1 GPa within 6%. Where PBEsol's peak was estimated in the same way as HSE06's, as a test, it missed that functional's own by 1% at the median, but by over 10% in a few cases.", "peak_stress_GPa": {"r2SCAN": 27.8, "PBEsol": 26.4, "RPBE": 23.4, "HSE06": 28.8}, "agreement": "The methods span 5.4 GPa, or 20% of their mean size.", "strain_at_the_peak_percent": {"r2SCAN": 25.0, "PBEsol": 25.0, "RPBE": 25.0}, "how_the_path_ends": {"r2SCAN, PBEsol and RPBE": "The stress passes through a smooth peak."}, "earlier_instability": "In r²SCAN the path becomes unstable at about 12.9% strain and 23.5 GPa, which is 85% of its highest stress, by a soft phonon at q = (0, 0.667, 0). Beyond that the crystal would leave this path. It may fail there, or turn into a less symmetric form that carries more, which wasn't followed.", "peak_stress_over_modulus_under_this_load_r2SCAN": 0.087, "unstrained_crystal": {"space_group": "Fddd (70)", "conventional_cell_to_which_the_indices_refer": {"r2SCAN": {"a_ang": 7.974, "b_ang": 4.703, "c_ang": 8.778}, "PBEsol": {"a_ang": 7.978, "b_ang": 4.703, "c_ang": 8.773}, "RPBE": {"a_ang": 8.1, "b_ang": 4.763, "c_ang": 8.883}}, "modulus_under_this_load_from_the_elastic_constants_r2SCAN_GPa": 320, "the_same_from_a_parabola_through_the_path's_first_three_points_r2SCAN_GPa": 319, "structure_r2SCAN": {"cell_ang": [[0.0, -4.389, 3.987], [2.351, -4.389, 0.0], [2.351, 0.0, 3.987]], "atoms_ang": ["Ru 0.000 0.000 0.000", "Ru 3.527 -6.584 5.981", "Al 2.351 -4.389 2.624", "Al 2.351 -4.389 5.350", "Al 1.176 -2.195 3.356", "Al 1.176 -2.195 0.631"]}}, "path_r2SCAN": {"columns": ["strain_percent", "stress_GPa", "energy_meV_per_atom", "volume_change_percent", "strain_along_x_percent", "strain_along_y_percent", "the_Ru–Al_bond_that_stretches_most_ang", "gap_eV"], "rows": ["0.0 | 0.0 | 0.0 | 0.0 | 0.0 | 0.0 | 2.624 | 0.17", "1.0 | 3.06 | 1.3 | 0.7 | -0.1 | -0.2 | 2.651 | 0.18", "2.5 | 7.18 | 7.9 | 1.7 | -0.4 | -0.4 | 2.691 | 0.17", "5.0 | 12.9 | 29.2 | 3.3 | -0.8 | -0.8 | 2.761 | 0.16", "7.5 | 17.3 | 61.1 | 5.0 | -1.3 | -1.1 | 2.834 | 0.14", "10.0 | 20.7 | 100.8 | 6.5 | -1.8 | -1.4 | 2.908 | 0.12", "12.5 | 23.3 | 146.3 | 8.1 | -2.3 | -1.6 | 2.985 | 0.0", "15.0 | 25.1 | 195.9 | 9.6 | -2.9 | -1.9 | 3.062 | 0.0", "17.5 | 26.4 | 248.3 | 11.2 | -3.5 | -2.0 | 3.14 | 0.0", "20.0 | 27.2 | 302.4 | 12.5 | -4.1 | -2.3 | 3.218 | 0.0", "22.5 | 27.7 | 357.3 | 14.0 | -4.8 | -2.3 | 3.294 | 0.0", "25.0 | 27.8 | 412.4 | 15.3 | -5.5 | -2.4 | 3.37 | 0.0", "27.5 | 27.6 | 466.9 | 16.6 | -6.3 | -2.4 | 3.446 | 0.0", "30.0 | 27.0 | 520.0 | 17.7 | -7.3 | -2.4 | 3.52 | 0.0"]}, "tests_of_stability_r2SCAN": {"columns": ["strain_percent", "lowest_phonon", "stiffness_of_the_softest_long_wave_GPa"], "rows": ["12.5 | 0.54 THz at q = (0, 0.667, 0) | 38.3", "15.0 | 1.32i THz at q = (0, 0.667, 0) | 31.4", "17.5 | 1.80i THz at q = (0, 0.667, 0) | 13.4", "20.0 | 2.10i THz at q = (0, 0.667, 0) | -12.5"]}, "path_PBEsol_strain_percent_and_stress_GPa": "0.0 0.0; 1.0 2.96; 2.5 6.91; 5.0 12.4; 7.5 16.6; 10.0 19.9; 12.5 22.2; 15.0 23.9; 17.5 25.1; 20.0 25.9; 22.5 26.3; 25.0 26.4; 27.5 26.1; 30.0 25.1", "path_RPBE_strain_percent_and_stress_GPa": "0.0 0.01; 1.0 2.64; 2.5 6.15; 5.0 11.0; 7.5 14.8; 10.0 17.6; 12.5 19.7; 15.0 21.2; 17.5 22.2; 20.0 22.9; 22.5 23.3; 25.0 23.4; 27.5 23.2; 30.0 22.2", "at_the_highest_stress_r2SCAN": {"space_group": "Fddd (70)", "stresses_xx_yy_zz_yz_xz_xy_GPa_tension_positive": [0.01, 0.01, 27.8, 0.0, 0.0, 0.0], "bonds_in_the_cell_with_their_lengths_unstrained_and_here_ang": ["4 Ru–Al: 2.62 to 3.37", "2 Al–Al: 2.73 to 3.23", "4 Al–Al: 2.67 to 2.83", "8 Ru–Al: 2.72 to 2.75", "8 Ru–Al: 2.57 to 2.57", "4 Al–Al: 2.60 to 2.52"], "structure": {"cell_ang": [[0.0, -4.285, 4.984], [2.222, -4.285, 0.0], [2.222, 0.0, 4.984]], "atoms_ang": ["Ru 0.000 0.000 0.000", "Ru 3.333 -6.428 7.476", "Al 2.222 -4.285 3.370", "Al 2.222 -4.285 6.598", "Al 1.111 -2.143 4.106", "Al 1.111 -2.143 0.878"]}}, "gaps_there_on_HSE06's_mesh_eV": {"HSE06": 0.0, "r2SCAN": 0.0}, "run_times": ["r²SCAN relaxation of the crystal, in VASP (6 atoms): 1,111 s on 16 vCPUs (AMD EPYC).", "r²SCAN relaxations along the path, in VASP, 2 runs (6 atoms): 1,247 to 1,260 s each on 16 vCPUs (AMD EPYC).", "r²SCAN single point at the peak, and a trial of moments, in VASP (6 atoms): 808 s on 16 vCPUs (AMD EPYC).", "HSE06 single point at the peak, in VASP (6 atoms): 478 s on 32 vCPUs (AMD EPYC).", "r²SCAN single point at the peak, in VASP (6 atoms): 38 s on 16 vCPUs (AMD EPYC).", "r²SCAN phonons and stiffness of the unstrained crystal, in VASP (36 atoms): 3,936 s on 32 vCPUs (AMD EPYC).", "r²SCAN phonons and stiffness of the strained crystal, in VASP, 4 runs (36 atoms): 2,778 to 4,093 s each on 32 vCPUs (AMD EPYC, Intel Xeon).", "PBEsol relaxation of the crystal, in VASP (6 atoms): 169 s on 16 vCPUs (AMD EPYC).", "PBEsol relaxations along the path, in VASP (6 atoms): 880 s on 16 vCPUs (AMD EPYC).", "RPBE relaxation of the crystal, in VASP (6 atoms): 170 s on 16 vCPUs (AMD EPYC).", "RPBE relaxations along the path, in VASP (6 atoms): 618 s on 16 vCPUs (AMD EPYC)."]}